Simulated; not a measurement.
{"property": "segregation of a dopant, solute or vacancy to a planar fault", "host": "RuAl", "host_structure": "B2", "fault": "top of the slip by [0 0 1] on (1 1 0)", "guest": "Pd on a site of Ru", "series": ["Guests on sites of Ru at the top of the slip by [0 0 1] on (1 1 0) in B2 RuAl"], "definition": "A segregation energy is that of the cell with the guest at a site, less that with it at the reference, 9.5 Å from the fault's middle. A negative one means that the fault binds the guest. The crystal has slipped by 0.50 of the vector, where its energy is highest, so a negative one lowers the barrier to slip.", "method": "r²SCAN, with plane waves and PAW, in a fixed periodic cell of 120 sites, in which the faults lie 21 Å apart and the guest 8.4 Å from its images. The learned potential PET-MAD, which knows no charge, relaxed 15 starts, with the guest or its neighbours pushed off each site. r²SCAN relaxed every atom, from each ideal site, keeping each start's symmetry, with each atomic plane's centre held sideways. The plane waves faded out smoothly about a cutoff of 450 eV, with Gaussian smearing of 0.2 eV, and energies are taken to zero width. It was relaxed on 3×3×1 k-points, and its energy is on 9×8×3. The DFT code's search for lower electronic states ran on each final structure, on the coarser mesh, and included magnetic ones. PBEsol and RPBE repeated the main sites as single points on r²SCAN's structures, at 360 and 360 eV. The structures were scaled by 0.998 for PBEsol and 1.013 for RPBE, which brings the pure host to that functional's own volume. There is no spin–orbit coupling, and no vibration or temperature. Neighbours are listed out to 3.15 Å, or to 1.22 times the nearest one's distance if that is more.", "known_errors": "These segregation energies haven't been checked against measurements. Wider or longer cells, or denser k-meshes, moved the energies of ten substitutional solutes in nonmagnetic elemental metals by 0.005 eV (5%) on average, and at most by 0.02. Larger cells weren't tried in compounds. A search with three times the starts and no symmetry changed one of 13 cases drawn at random, none of them an interstitial, by over 0.01 eV. That was Ni in TiN, by 0.06, which can leave its site in several directions. A metal's expansion is an estimate, corrected by the finer mesh's stress and a guessed stiffness, and can differ by 0.05 Å from its relaxed structure's.", "doubts": ["Some of these results are doubtful; see the notes after them."], "segregation_energy_on_the_site_nearest_the_fault's_middle_eV": {"r2SCAN": 0.2, "PBEsol": 0.046, "RPBE": 0.026}, "agreement": "The methods agree on the sign. They span 0.174, or 192% of their mean size.", "lowest_site_near_the_fault": {"height_ang": -5.26, "segregation_energy_eV": {"r2SCAN": -0.044, "PBEsol": -0.012, "RPBE": -0.013}}, "sites": [{"height_ang": -0.91, "segregation_energy_eV": {"r2SCAN": 0.2, "PBEsol": 0.046, "RPBE": 0.026}, "r2SCAN": {"without_the_guest": {"neighbours_ang": "1 Al at 2.441, 4 Al at 2.602, 2 Al at 2.675, 2 Ru at 2.983, 2 Ru at 3.102", "bader_charge_e": -1.7, "moment_muB": 0.39}, "neighbours_ang": "1 Al at 2.457, 4 Al at 2.630, 2 Al at 2.693, 2 Ru at 3.023, 2 Ru at 3.053", "move_off_the_site_ang": 0.04, "bader_charge_e": -1.39, "moment_muB": 0.01, "segregation_on_the_coarser_mesh_eV": 0.238}}, {"height_ang": -3.19, "segregation_energy_eV": {"r2SCAN": 0.243, "PBEsol": 0.191, "RPBE": 0.195}, "r2SCAN": {"without_the_guest": {"neighbours_ang": "2 Al at 2.470, 6 Al at 2.583, 2 Ru at 2.954, 2 Ru at 2.983, 2 Ru at 3.102", "bader_charge_e": -2.39, "moment_muB": 0.03}, "neighbours_ang": "2 Al at 2.517, 4 Al at 2.634, 2 Al at 2.649, 2 Ru at 2.926, 2 Ru at 2.960, 2 Ru at 3.084", "move_off_the_site_ang": 0.01, "bader_charge_e": -1.73, "moment_muB": 0.01, "segregation_on_the_coarser_mesh_eV": 0.242}}, {"height_ang": -5.26, "segregation_energy_eV": {"r2SCAN": -0.044, "PBEsol": -0.012, "RPBE": -0.013}, "r2SCAN": {"without_the_guest": {"neighbours_ang": "6 Al at 2.585, 2 Al at 2.595, 2 Ru at 2.954, 2 Ru at 2.983, 2 Ru at 3.007", "bader_charge_e": -2.11, "moment_muB": -0.01}, "neighbours_ang": "6 Al at 2.635, 2 Al at 2.654, 2 Ru at 2.930, 2 Ru at 2.957, 2 Ru at 2.981", "move_off_the_site_ang": 0.01, "bader_charge_e": -1.55, "moment_muB": -0.0, "segregation_on_the_coarser_mesh_eV": -0.053}}, {"height_ang": -7.4, "segregation_energy_eV": {"r2SCAN": -0.049}, "r2SCAN": {"without_the_guest": {"neighbours_ang": "4 Al at 2.580, 4 Al at 2.584, 2 Ru at 2.969, 2 Ru at 2.983, 2 Ru at 3.007", "bader_charge_e": -2.14, "moment_muB": -0.01}, "neighbours_ang": "2 Al at 2.626, 6 Al at 2.633, 2 Ru at 2.951, 2 Ru at 2.959, 2 Ru at 2.981", "move_off_the_site_ang": 0.0, "bader_charge_e": -1.59, "moment_muB": -0.0, "segregation_on_the_coarser_mesh_eV": -0.055}}, {"height_ang": -9.49, "role": "the reference", "stands_at_eV": 0.0, "r2SCAN": {"without_the_guest": {"neighbours_ang": "6 Al at 2.583, 2 Al at 2.592, 2 Ru at 2.969, 2 Ru at 2.983, 2 Ru at 2.992", "bader_charge_e": -2.1, "moment_muB": 0.01}, "neighbours_ang": "2 Al at 2.625, 4 Al at 2.630, 2 Al at 2.643, 2 Ru at 2.949, 2 Ru at 2.960, 2 Ru at 2.974", "move_off_the_site_ang": 0.0, "bader_charge_e": -1.57, "moment_muB": 0.0}}], "clean_fault_r2SCAN": {"energy_mJ_per_m2": 1130, "expansion_along_the_normal_ang": 0.31, "volume_for_each_site_ang3": 13.47}, "perfect_crystal_r2SCAN": {"space_group": "Pm-3m (221)", "unstrained_cell_to_which_the_indices_refer": {"a_ang": 2.983, "b_ang": 2.983, "c_ang": 2.983, "alpha": 90.0, "beta": 90.0, "gamma": 90.0}, "bulk_modulus_at_fixed_shape_and_sites_GPa": 220}, "structures_r2SCAN": {"about": "The atoms are those nearest the guest, in Å from it, with z along the fault's normal.", "cell_ang": [[0.0, 8.438, 0.0], [-8.95, 0.0, 0.0], [-1.492, 0.0, 21.407]], "at_a_height_of_-0.91_ang": ["Pd 0.000 0.000 0.000", "Al 0.000 0.000 2.457", "Al 1.521 -2.130 -0.250", "Al 1.521 2.130 -0.250", "Al -1.521 -2.131 -0.252", "Al -1.521 2.131 -0.252", "Al 1.542 0.000 -2.208", "Al -1.540 0.000 -2.209", "Ru -3.022 0.000 0.034", "Ru 3.024 0.000 0.038", "Ru 0.001 -2.097 -2.220", "Ru 0.001 2.097 -2.220", "Ru -1.519 -2.130 2.198", "Ru -1.519 2.130 2.198", "Ru 1.523 -2.131 2.202", "Ru 1.523 2.131 2.202", "Al -2.985 0.000 2.476", "Al 2.984 0.000 2.479", "Ru 0.000 4.219 0.057", "Ru -2.979 -2.114 -2.236", "Ru -2.979 2.114 -2.236", "Ru 2.981 -2.115 -2.235", "Ru 2.981 2.115 -2.235", "Ru 0.001 0.000 -4.288", "Ru -1.489 0.000 4.441", "Ru 1.487 0.000 4.442"], "at_the_reference": ["Pd 0.000 0.000 0.000", "Al -1.519 0.000 -2.141", "Al 1.520 0.000 -2.141", "Al 1.516 -2.148 -0.016", "Al 1.516 2.148 -0.016", "Al -1.517 -2.149 -0.016", "Al -1.517 2.149 -0.016", "Al 1.518 0.000 2.164", "Al -1.517 0.000 2.165", "Ru 0.000 -2.094 2.077", "Ru 0.000 2.094 2.077", "Ru -2.959 0.000 0.006", "Ru 2.961 0.000 0.005", "Ru 0.000 -2.097 -2.109", "Ru 0.000 2.097 -2.109", "Ru 0.000 0.000 -4.206", "Ru -2.982 -2.110 2.089", "Ru -2.982 2.110 2.089", "Ru 2.983 -2.110 2.089", "Ru 2.983 2.110 2.089", "Ru 0.001 4.219 0.004", "Ru 2.982 -2.111 -2.124", "Ru 2.982 2.111 -2.124", "Ru -2.983 -2.111 -2.124", "Ru -2.983 2.111 -2.124", "Ru 0.001 0.000 4.235"]}, "notes_on_the_results": {"doubts": ["The two farthest sites differ by 0.049 eV, or 20% of the largest energy near the fault, so the reference is that uncertain.", "r²SCAN gave the host's atoms moments of up to 0.41 μB, though it isn't a magnet, and magnetised the fault even without a guest. It tends to overstate metals' magnetism.", "This is the straight path's top. Without a guest, a path that relaxes sideways is 9% lower in r²SCAN."]}, "run_times": ["r²SCAN relaxation of the perfect crystal, in the DFT code (2 atoms): 15 s on 8 vCPUs (AMD EPYC).", "r²SCAN single points of the perfect crystal, in the DFT code (20 atoms): 61 s on 8 vCPUs (AMD EPYC).", "r²SCAN relaxations and single points along a slip, in the DFT code (20 atoms): 681 s on 16 vCPUs (AMD EPYC).", "a search of a guest's sites and forms on the learned potential PET-MAD (120 atoms): 50 s on 16 vCPUs (AMD EPYC).", "r²SCAN runs of the wide cell without a guest, in the DFT code, 2 runs (120 atoms): 113 to 501 s each on 16 vCPUs (AMD EPYC, Intel Xeon).", "r²SCAN relaxation and single point of a guest at one site, in the DFT code, 5 runs (120 atoms): 1,981 to 5,203 s each on 32 vCPUs (AMD EPYC, AMD EPYC 9755, Intel Xeon).", "PBEsol search for the perfect crystal's volume, in the DFT code (2 atoms): 6 s on 8 vCPUs (AMD EPYC).", "PBEsol single points on r²SCAN's structures, in the DFT code, 4 runs (120 atoms): 613 to 709 s each on 32 vCPUs (AMD EPYC 9755).", "RPBE search for the perfect crystal's volume, in the DFT code (2 atoms): 9 s on 8 vCPUs (AMD EPYC).", "RPBE single points on r²SCAN's structures, in the DFT code, 4 runs (120 atoms): 623 to 790 s each on 32 vCPUs (AMD EPYC 9755)."]}